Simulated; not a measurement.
{"formula": "K3PaS8", "space_group": "I-42m", "property": "effective masses", "method": {"name": "r²SCAN+rVV10 without spin–orbit coupling or phonons, as the bare bands' conductivity masses, averaged over each edge's carriers at 300 K", "program": "The DFT code and BoltzTraP2 26.3.1"}, "notes": ["A carrier's mass is the harmonic mean over directions.", "The distance to the next band is the least at one k-point, among the states within 0.1 eV of the edge.", "In reality an actinide's 5f bands are much changed by spin–orbit coupling and by correlation, which are left out, so the figures for any edge that is made of them are only a rough guide.", "Coordinates of k are in the reciprocal axes of the conventional cell.", "The remaining notes are on the crystal's structure and ground state.", "Few compounds of Pa have been made, so a missing competing phase is likelier than usual.", "The gap in r²SCAN+rVV10 is typically 20 to 30% too narrow, by our tests.", "With spin–orbit coupling a gap in r²SCAN+rVV10 is usually too narrow, so it needn't be nearer the real one than the gap without."], "caution": "Some of these results are doubtful; see the notes after them.", "structure": {"cell": {"a": 8.283, "c": 9.49}, "sites": [["K", "2a", 0, 0, 0], ["K", "4d", 0, 0.5, 0.25], ["Pa", "2b", 0, 0, 0.5], ["S", "8i", 0.1466, 0.1466, 0.2817], ["S", "8i", 0.2304, 0.2304, 0.4765]], "relaxed_in": "r²SCAN+rVV10", "starting_structure": "a guess, made by putting other elements into a known structure and scaling its cell"}, "values": {"electron_mass_mₑ": 13, "electron_masses_by_direction_mₑ": {"in the ab plane": 14, "along c": 10}, "electron_density_of_states_mass_mₑ": 18, "effective_density_of_conduction_states_at_300_K_per_cm3": 1.9e+21, "conduction_bottom_at": "zone-boundary point k = (0.5, 0, 0.5)", "distance_to_the_next_conduction_band_eV": 0.0, "hole_mass_mₑ": 1.4, "hole_masses_by_direction_mₑ": {"in the ab plane": 1.6, "along c": 1.2}, "hole_density_of_states_mass_mₑ": 2.2, "effective_density_of_valence_states_at_300_K_per_cm3": 8.2e+19, "valence_top_at": "zone-boundary point k = (0.5, 0.5, 0)", "distance_to_the_next_valence_band_eV": 0.31}, "ground_state": {"method": "r²SCAN+rVV10", "program": "dft", "energy_above_hull_meV_per_atom": 0, "magnetic_order": "none"}, "notes_on_the_results": {"notes": ["HSE06 puts the conduction bottom at Γ, so the electrons' masses may differ from these."], "on_the_method": {"known_error": "We have no test on bands as narrow as its electrons', whose masses depend strongly on the functional, and whose real carriers often hop as small polarons."}}, "run_times": {"this_property": ["r²SCAN+rVV10 single point with band energies (12 atoms, 3×3×3 k-mesh, bands at 27 k-points): 15 s on 4 vCPUs (Intel Xeon).", "r²SCAN+rVV10 single point with band energies, 4 runs (12 atoms, 3×3×3 k-mesh): from 14 s (bands at 109 k-points) to 37 s (bands at 320 k-points) on 16 vCPUs (Intel Xeon), summing to 1.7 min.", "BoltzTraP2, band interpolation and Boltzmann transport (12 atoms, 9 bands, 256 irreducible k-points): 7 s on 4 vCPUs (AMD EPYC).", "Together these used 28 vCPU-minutes."]}}